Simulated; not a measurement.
{"formula": "BaAu2GeS4", "space_group": "C222_1", "property": "phonon spectrum", "method": {"name": "harmonic phonons by finite displacements in r²SCAN", "program": "The DFT code for the forces and phonopy 4.13 for the dynamical matrices, with our own scripts for the force constants, their interpolation and the sums", "known_error": "In our tests of r²SCAN on insulators without moments, the highest optical frequency at Γ, without any longitudinal shift, was typically 1.3% from the measured one (91 crystals) and the entropy at 298 K 1.2% (62), with nine in ten within about 6 and 4%, but one soft polar mode was 30% too low. Those tests had phonopy's usual interpolation, and not this one, which hasn't been tested against measurement. It's least sure for the softest sound waves, which it can make too stiff or too soft, and so for the displacements, above all in layers, chains or molecules."}, "notes": ["The force constants are from frozen waves at 6 distinct wavevectors, on a superlattice that is at least 12 Å across.", "The LO–TO splitting is from Born charges and ε∞ found by perturbation theory with r²SCAN.", "The optical frequencies at Γ are without the shift of the longitudinal modes.", "The sums over the modes are given whether or not the crystal survives to each temperature, and leave out anharmonicity and thermal expansion.", "An instability between the calculated wavevectors could be missed, as could a weak one to a uniform strain.", "The Debye temperature is that of a Debye spectrum with the same mean frequency, and can lie far from the usual one, which rests on the sound waves.", "Wavevectors q are in the reciprocal axes of the conventional cell. After ≡ comes the shortest equivalent one.", "The values leave out spin–orbit coupling.", "The remaining notes are on the crystal's structure and ground state.", "The gap in r²SCAN is typically 20 to 30% too narrow, by our tests."], "values": {"has_imaginary_modes": false, "highest_frequency_cm-1": 381, "optical_frequencies_at_gamma_cm-1": [27, 38, 39, 43, 46, 48, 53, 61, 62, 62, 76, 81, 84, 87, 87, 94, 97, 113, 117, 147, 148, 160, 161, 168, 169, 190, 191, 207, 211, 302, 306, 311, 314, 318, 322, 323, 332, 341, 349, 357, 358, 359, 362, 367, 377], "highest_longitudinal_frequency_at_gamma_cm-1": 381, "frequencies_at_zone_boundary_cm-1": {"q = (1/2, 1/2, 0)": [16, 30, 38, 45, 47, 48, 52, 53, 54, 57, 63, 65, 69, 71, 74, 79, 80, 82, 87, 88, 106, 112, 128, 132, 166, 166, 172, 173, 190, 192, 207, 211, 307, 307, 314, 318, 319, 324, 326, 334, 337, 348, 361, 364, 367, 368, 371, 375], "q = (0, 0, 1/2)": [18, 18, 25, 25, 34, 34, 41, 41, 52, 52, 62, 62, 75, 75, 79, 79, 87, 87, 97, 97, 115, 115, 148, 148, 163, 163, 169, 169, 190, 190, 212, 212, 304, 304, 313, 313, 320, 320, 329, 329, 346, 346, 358, 358, 362, 362, 376, 376], "q = (1, 0, 0) ≡ (0, 1, 0)": [24, 27, 36, 40, 42, 47, 49, 50, 50, 53, 64, 69, 70, 76, 80, 86, 88, 91, 98, 103, 118, 121, 144, 144, 157, 158, 171, 172, 191, 201, 205, 211, 293, 298, 316, 318, 323, 323, 331, 334, 341, 349, 355, 359, 359, 366, 373, 379], "q = (1/2, 1/2, 1/2)": [26, 26, 40, 40, 47, 47, 53, 53, 54, 54, 64, 64, 72, 72, 78, 78, 81, 81, 86, 86, 109, 109, 130, 130, 166, 166, 173, 173, 190, 190, 209, 209, 307, 307, 317, 317, 320, 320, 328, 328, 344, 344, 363, 363, 367, 367, 373, 373], "q = (1, 0, 1/2) ≡ (0, 1, 1/2)": [30, 30, 36, 36, 45, 45, 48, 48, 51, 51, 68, 68, 78, 78, 78, 78, 87, 87, 102, 102, 119, 119, 144, 144, 157, 157, 172, 172, 195, 195, 209, 209, 295, 295, 317, 317, 323, 323, 333, 333, 345, 345, 356, 356, 364, 364, 377, 377]}, "dispersion_cm-1": {"(ζ, 0, 0)": {"ζ = 0": [0, 0, 0, 27, 38, 43, 45, 46, 48, 55, 61, 62, 62, 76, 81, 85, 87, 87, 94, 97, 113, 117, 149, 150, 160, 161, 169, 170, 190, 191, 207, 211, 302, 306, 311, 315, 321, 322, 323, 335, 341, 349, 358, 359, 362, 367, 377, 379], "ζ = 1/2*": [19, 36, 38, 44, 49, 49, 50, 53, 54, 58, 62, 66, 68, 70, 73, 79, 81, 83, 85, 88, 107, 112, 127, 132, 166, 168, 171, 172, 189, 192, 206, 212, 307, 308, 315, 316, 318, 324, 328, 335, 336, 348, 361, 364, 367, 369, 371, 374], "ζ = 1": [24, 27, 36, 40, 42, 47, 49, 50, 50, 53, 64, 69, 70, 76, 80, 86, 88, 91, 98, 103, 118, 121, 144, 144, 157, 158, 171, 172, 191, 201, 205, 211, 293, 298, 316, 318, 323, 323, 331, 334, 341, 349, 355, 359, 359, 366, 373, 379]}, "(0, ζ, 0)": {"ζ = 0": [0, 0, 0, 27, 38, 39, 43, 46, 48, 53, 61, 62, 69, 76, 82, 84, 87, 87, 94, 100, 113, 121, 147, 149, 160, 163, 168, 169, 190, 191, 207, 221, 302, 310, 311, 314, 318, 322, 323, 332, 342, 349, 357, 358, 359, 367, 369, 381], "ζ = 1/2*": [17, 22, 33, 33, 40, 45, 46, 47, 51, 52, 62, 66, 75, 76, 78, 81, 87, 87, 97, 103, 115, 120, 145, 147, 159, 160, 169, 171, 190, 196, 206, 216, 296, 302, 316, 317, 321, 323, 328, 333, 341, 349, 356, 359, 359, 368, 370, 380], "ζ = 1": [24, 27, 36, 40, 42, 47, 49, 50, 50, 53, 64, 69, 70, 76, 80, 86, 88, 91, 98, 103, 118, 121, 144, 144, 157, 158, 171, 172, 191, 201, 205, 211, 293, 298, 316, 318, 323, 323, 331, 334, 341, 349, 355, 359, 359, 366, 373, 379]}, "(0, 0, ζ)": {"ζ = 0": [0, 0, 0, 28, 38, 39, 43, 46, 48, 53, 62, 62, 68, 76, 81, 84, 87, 87, 95, 97, 115, 117, 147, 149, 161, 165, 168, 169, 190, 191, 211, 214, 302, 306, 311, 314, 318, 323, 326, 332, 341, 349, 357, 359, 361, 362, 374, 377], "ζ = 1/4*": [9, 13, 18, 26, 34, 39, 43, 44, 50, 53, 62, 62, 70, 77, 80, 81, 87, 87, 96, 97, 115, 116, 147, 148, 162, 165, 168, 169, 190, 191, 211, 214, 303, 306, 312, 314, 319, 322, 327, 331, 342, 348, 357, 358, 361, 362, 375, 376], "ζ = 1/2": [18, 18, 25, 25, 34, 34, 41, 41, 52, 52, 62, 62, 75, 75, 79, 79, 87, 87, 97, 97, 115, 115, 148, 148, 163, 163, 169, 169, 190, 190, 212, 212, 304, 304, 313, 313, 320, 320, 329, 329, 346, 346, 358, 358, 362, 362, 376, 376]}}, "density_of_states": {"bin_width_cm-1": 20, "percent_of_modes": [1, 7, 13, 12, 8, 4, 2, 3, 8, 4, 4, 0, 0, 0, 1, 8, 8, 6, 10, 0]}, "mean_frequency_cm-1": 179, "mean_frequency_by_element_cm-1": {"Ba": 67, "Au": 78, "Ge": 204, "S": 252}, "debye_temperature_of_the_mean_frequency_K": 344, "widest_gap_cm-1": 72, "branch_groups": [{"branches": 22, "range_cm-1": [0, 121], "kinetic_energy_percent": {"Au": 50, "Ba": 26, "S": 14, "Ge": 11}}, {"branches": 2, "range_cm-1": [127, 150], "kinetic_energy_percent": {"S": 69, "Ge": 21}}, {"branches": 4, "range_cm-1": [157, 173], "kinetic_energy_percent": {"S": 72, "Ge": 20}}, {"branches": 4, "range_cm-1": [188, 221], "kinetic_energy_percent": {"S": 86, "Ge": 11}}, {"branches": 16, "range_cm-1": [293, 381], "kinetic_energy_percent": {"S": 83, "Ge": 13}}], "zero_point_energy_meV_per_atom": 33.3, "vibrational_free_energy_meV_per_atom": {"50 K": 32, "100 K": 26, "200 K": 3, "298 K": -31, "600 K": -176, "1000 K": -427}, "vibrational_entropy_J_per_K_mol_atoms": {"50 K": 7.2, "100 K": 15.7, "200 K": 28.3, "298 K": 37.1, "600 K": 53.7, "1000 K": 66.3}, "isochoric_heat_capacity_J_per_K_mol_atoms": {"50 K": 9.5, "100 K": 15.2, "200 K": 20.9, "298 K": 22.9, "600 K": 24.4, "1000 K": 24.7}, "isochoric_specific_heat_at_298_K_J_per_g_K": 0.25, "mean_on_site_force_constant_N_per_m": {"Ba": 45, "Au": 123, "Ge": 240, "S": 140}, "rms_displacement_along_one_axis_at_298_K_Å": {"Ba": 0.144, "Au": 0.129, "Ge": 0.114, "S": 0.128}, "rms_displacement_along_one_axis_at_0_K_Å": {"Ba": 0.047, "Au": 0.04, "Ge": 0.043, "S": 0.055}, "rms_displacement_by_axis_at_298_K_Å": {"Ba": {"a": 0.16, "b": 0.13, "c": 0.14}, "Au": {"a": 0.111, "b": 0.135, "c": 0.14}, "Ge": {"a": 0.093, "b": 0.121, "c": 0.124}, "S": {"a": 0.115, "b": 0.134, "c": 0.134}}}, "structure": {"cell": {"a": 6.471, "b": 11.122, "c": 11.096}, "sites": [["Ba", "4b", 0, 0.2272, 0.25], ["Au", "8c", 0.0207, 0.0925, 0.5932], ["Ge", "4a", 0.4791, 0, 0], ["S", "8c", 0.1806, 0.335, 1], ["S", "8c", 0.2167, 0.4903, 0.3324]], "relaxed_in": "r²SCAN", "starting_structure": "a guess, made by putting other elements into another crystal's structure, and relaxing or resizing it with learned potentials"}, "ground_state": {"method": "r²SCAN", "program": "dft", "energy_above_hull_meV_per_atom": 0, "magnetic_order": "none"}, "notes_on_the_results": {"notes": ["For the interpolation, each force constant, apart from the dipoles' part, which is summed by Ewald's method, is shared among its pair's periodic images, with weights that fall as the seventh power of their distance, and the shares are then adjusted to meet Born and Huang's conditions of rotational invariance and zero stress. That leaves the modes at the superlattice's own wavevectors as they were calculated.", "The zone's boundary is listed only where a wave doubles the cell. The softest mode there has 57% of its kinetic energy on Au, 24% on S and 11% on Ba. S moves furthest.", "The dispersion's lines are in the reciprocal axes of the conventional cell, and run from Γ up to the wave that doubles the primitive cell. A point with * is interpolated, which is least sure for the lowest branches, and can make a real mode imaginary, or an imaginary one real. At ζ = 0 the longitudinal modes have their shift for that direction."]}, "run_times": {"this_property": ["r²SCAN single point (16 atoms, 64 k-points): 32 s on 4 vCPUs (AMD EPYC).", "r²SCAN single point, 112 runs: from 11 s (16 atoms, 64 k-points) to 41 s (32 atoms, 32 k-points) on 16 vCPUs (AMD EPYC), summing to 43 min.", "r²SCAN DFPT permittivity and Born charges with their ground state (16 atoms, 48 k-points, further k-points of its own for the field's response): 43 s on 16 vCPUs (AMD EPYC).", "phonopy, phonon spectrum and thermal properties from given force constants (16 atoms): 7 s on 4 vCPUs (Intel Xeon).", "phonopy, phonon spectrum and thermal properties from given force constants (16 atoms): 23 s on 1 vCPU (Intel Xeon).", "phonopy, phonon density of states from given force constants (16 atoms): 5 s on 1 vCPU (Intel Xeon).", "phonopy, phonon dispersion from given force constants (16 atoms): 1 s on 1 vCPU (Intel Xeon).", "Together these used 12 vCPU-hours."]}}